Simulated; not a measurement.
{"formula": "BaMg3In3", "space_group": "Pmmn", "property": "orbital make-up of the electronic states", "method": {"name": "r²SCAN, with Löwdin's projections of the states", "program": "our DFT code", "known_error": "In our tests on 61 crystals, our DFT code and VASP agreed within 0.05 eV on a centre and 1 point on a share nine times in ten, but another choice of orbitals often changes a share by 10 to 60% of itself, and typically moves a centre by 0.1 eV, or by 0.3 for an early metal's d and 0.7 for a metal's p."}, "notes": ["Our DFT code projects the states on free atoms' orbitals, made orthogonal by Löwdin's method, and our own script averages over energy, so counts and shares are approximate.", "A shell's centre is the mean energy of the middle 80% of its filled states, over all its element's atoms, and its marks are the means around their 10% and 90% points. Its count includes its share of the bonds, so a formally empty shell has one too.", "Energies are from the Fermi level, and states are counted down to −17 eV. A shell may have gaps between its marks, so its centre is a mean and needn't be a level. Weight in a distant band can pull a mark far out, and the centre too.", "Densities of states are of both spins, and are converged to about 5%, except beside narrow peaks and in dips. Those at the Fermi level are averaged over about 0.1 eV, so beside a steep edge they take in its tail.", "The rest of the states lies in shells that aren't named, such as most elements' outer s, or in no orbital, as between the atoms. Most metals' empty p shells aren't projected on, so their neighbours' counts and shares take in part of that weight.", "The empty d shell of Ba is projected on for the shares, and not for the counts.", "The d shell of Ba is wide enough to take in part of the neighbours' states, so its weight at the Fermi level can be too high.", "These states are calculated without spin–orbit coupling, which would split Ba 5p and In 5p."], "structure": {"origin_choice": 2, "cell": {"a": 4.857, "b": 8.089, "c": 9.75}, "sites": [["Ba", "2a", 0.25, 0.25, 0.2509], ["Mg", "2b", 0.25, 0.75, 0.3496], ["Mg", "4e", 0.25, 0.0597, 0.8856], ["In", "2b", 0.25, 0.75, 0.0442], ["In", "4e", 0.25, 0.0393, 0.585]], "relaxed_in": "r²SCAN", "starting_structure": "a guess, made by putting other elements into another crystal's structure, and relaxing or resizing it with learned potentials"}, "values": {"filled_shells": {"Ba 5p": {"electrons_per_atom": 6.0, "centre_eV": -13.81, "lower_mark_eV": -13.9, "upper_mark_eV": -13.7}, "In 5s": {"electrons_per_atom": 1.5, "centre_eV": -5.47, "lower_mark_eV": -7.4, "upper_mark_eV": -2.1}, "In 5p": {"electrons_per_atom": 3.1, "centre_eV": -1.9, "lower_mark_eV": -5.2, "upper_mark_eV": -0.4}}, "states_at_the_fermi_level_per_eV_per_atom": 0.35, "mean_states_per_eV_per_atom_in_ranges_from_the_fermi_level": {"−1.5 to 0 eV": 0.54, "−0.3 to 0 eV": 0.44, "0 to 0.3 eV": 0.28, "0 to 1.5 eV": 0.3}, "shares_at_the_fermi_level_percent": {"In 5p": 67, "Ba 5d": 17, "In 5s": 5, "the rest": 11}, "states_at_the_fermi_level_per_eV_per_atom_of_its_element": {"Ba 5d": 0.42, "In 5s": 0.039, "In 5p": 0.54}}, "ground_state": {"method": "r²SCAN", "program": "our DFT code", "energy_above_hull_meV_per_atom": 7, "magnetic_order": "none"}, "notes_on_the_results": {"notes": ["Within 1.5 eV of the Fermi level the density of states, per eV and atom and averaged over about 0.1 eV, is highest (0.62) at the upper end of that range. Within 1.5 eV of the Fermi level it is lowest (0.11) at +0.75 eV."]}, "run_times": {"this_property": ["Our DFT code, r²SCAN single point with density of states, 2 runs (14 atoms, 160 k-points, 784-point k-mesh for the density of states): 42 to 45 s each on 16 vCPUs (AMD EPYC).", "Of these, the runs added for the analysis of the shells (methods run: r²SCAN) used 11 vCPU-minutes.", "Of these, the runs added for the analysis of the Fermi level (methods run: r²SCAN) used 12 vCPU-minutes.", "A calculation may also rest on runs that weren't added for it."]}}